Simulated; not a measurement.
{"formula": "Fr2ZrTe3", "space_group": "Cmcm", "property": "Bader charges", "method": {"name": "r²SCAN+rVV10, with Bader's analysis of the density", "program": "our DFT code", "known_error": "In our tests on over 100 crystals, our DFT code's and VASP's mean charges of an element differed by 0.01 e in the median, and by about 0.3 e at most, in perchlorates, where our DFT code's match a calculation with all the electrons."}, "notes": ["A Bader charge is not an oxidation state: in a salt it's usually smaller, and in an alloy it also counts how the atoms share the space.", "Our own script averages the atoms' charges, and gives any maximum of the density on a bond between two like atoms of a non-metal or metalloid to those atoms.", "The values leave out spin–orbit coupling.", "The remaining notes are on the crystal's structure and ground state.", "Nearly all the compounds of Fr from which the hull is built are copies of like elements' compounds, so a missing competing phase is likelier than usual.", "Without spin–orbit coupling, a narrow gap in r²SCAN+rVV10 of a compound of Sb, Te, Hg or Tl can be too wide as well as too narrow."], "structure": {"cell": {"a": 13.838, "b": 10.349, "c": 7.656}, "sites": [["Fr", "8g", 0.1509, 0.1682, 0.25], ["Zr", "4c", 0, 0.5809, 0.25], ["Te", "4c", 0, 0.8423, 0.25], ["Te", "8e", 0.358, 0, 0]], "relaxed_in": "r²SCAN+rVV10", "starting_structure": "a guess, made by putting other elements into another crystal's structure, with its cell estimated from like compounds, by learned potentials and a fit to DFT's volumes"}, "values": {"mean_charges_e": {"Fr": 0.79, "Zr": 1.76, "Te": -1.11}, "mean_basin_volumes_Å3": {"Fr": 47.0, "Zr": 16.7, "Te": 54.5}}, "ground_state": {"method": "r²SCAN+rVV10", "program": "our DFT code", "energy_above_hull_meV_per_atom": 0, "magnetic_order": "none"}, "run_times": {"this_property": ["Our DFT code, r²SCAN+rVV10 single point with Bader charges (12 atoms, 105 k-points): 43 s on 16 vCPUs (Intel Xeon)."]}}